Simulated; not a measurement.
{"formula": "Ca7H12I2", "space_group": "P-6", "property": "effective masses", "method": {"name": "r²SCAN without spin–orbit coupling or phonons, as the bare bands' conductivity masses, averaged over each edge's carriers at 300 K", "program": "The DFT code and BoltzTraP2 26.3.1"}, "notes": ["A carrier's mass is the harmonic mean over directions.", "The distance to the next band is the least at one k-point, among the states within 0.1 eV of the edge.", "Spin–orbit coupling on its heavy atoms can change the masses markedly.", "The remaining notes are on the crystal's structure and ground state.", "The gap in r²SCAN is typically 20 to 30% too narrow, by our tests."], "caution": "Some of these results are doubtful; see the notes after them.", "structure": {"cell": {"a": 9.623, "c": 3.83}, "sites": [["Ca", "1a", 0, 0, 0], ["Ca", "3j", 0.3982, 0.0837, 0], ["Ca", "3k", 0.0947, 0.7171, 0.5], ["H", "3j", 0.1206, 0.2682, 0], ["H", "3j", 0.4178, 0.3598, 0], ["H", "3k", 0.0481, 0.4347, 0.5], ["H", "3k", 0.2079, 0.1056, 0.5], ["I", "1c", "1/3", "2/3", 0], ["I", "1f", "2/3", "1/3", 0.5]], "relaxed_in": "r²SCAN", "starting_structure": "a guess, made by putting other elements into another crystal's structure, and relaxing or resizing it with learned potentials"}, "values": {"electron_mass_mₑ": 3.2, "electron_masses_by_direction_mₑ": {"in the ab plane": 3.5, "along c": 2.7}, "electron_density_of_states_mass_mₑ": 5.0, "effective_density_of_conduction_states_at_300_K_per_cm3": 2.8e+20, "conduction_bottom_at": "H", "distance_to_the_next_conduction_band_eV": 0.03, "hole_mass_mₑ": 1.9, "hole_masses_by_direction_mₑ": {"in the ab plane": 3.1, "along c": 1.1}, "hole_density_of_states_mass_mₑ": 3.5, "effective_density_of_valence_states_at_300_K_per_cm3": 1.6e+20, "valence_top_at": "M", "distance_to_the_next_valence_band_eV": 0.03}, "ground_state": {"method": "r²SCAN", "program": "dft", "energy_above_hull_meV_per_atom": 47, "magnetic_order": "none"}, "notes_on_the_results": {"on_the_method": {"known_error": "We have no test on bands as narrow as its electrons', whose masses depend strongly on the functional, and whose real carriers often hop as small polarons, while in our tests the holes' masses of nine semiconductors were 13% off HSE06's."}}, "run_times": {"this_property": ["r²SCAN single point with band energies, 5 runs (21 atoms, 54 k-points): from 13 s (bands at 30 k-points) to 53 s (bands at 320 k-points) on 16 vCPUs (Intel Xeon), summing to 2.9 min.", "BoltzTraP2, band interpolation and Boltzmann transport (21 atoms, 8 bands, 428 irreducible k-points): 4 s on 4 vCPUs (AMD EPYC).", "Together these used 46 vCPU-minutes."]}}